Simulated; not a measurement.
{"material": "Fm-3m Co₂MnSi(111) on P-3m1 CaMg₂As₂(0001)", "family": "metals on semiconductors and insulators", "design": {"substrate": "CaMg2As2", "film": "Co2MnSi", "fit": 1}, "method": "One abrupt interface between two stoichiometric slabs in vacuum, at 0 K, with the film strained to the substrate. Indices are on the axes of each space group's standard setting. Each crystal was relaxed beforehand in r²SCAN+rVV10 in VASP. The learned potential PET-MAD ranked its faces and endings, and with D3 chose the arrangement, and but for magnetic metals and some other magnets set the film's thinning and inner displacements and each slab's far face, which DFT holds as they are. r²SCAN+rVV10 in our DFT code (PAW, 480 eV, dipole correction) relaxed up to 6 Å on each side of the interface, and the same atoms of each slab alone, for up to three pairs of endings. The values are those of the pair with the highest work of separation less the cost of its two cuts, which is the potential's less what the bare slabs gain in DFT. Band edges are those of the unstrained bulk crystals in HSE06, plus any spin–orbit shift from r²SCAN in VASP, lined up by the atoms' potentials in each slab's middle, and followed to the interface along any field there.", "check_against_measurements": {"summary": "The barriers were compared with published measurements on 249 pairs, whatever face was measured and with a pair's two barriers related by its measured gap, and were 0.45 eV off for electrons and 0.53 for holes (root mean square), with the largest misses on wide gaps. Their differences between two substrates under one metal beat predicting none, though for electrons only narrowly without the gaps of over 5 eV, but those between two metals on one substrate didn't: they were 0.44 eV off against 0.38, though 70% of those measured at 0.2 eV or more had the right sign. The works were compared with those of 62 pairs, mostly from liquid drops on ceramics or glass and then raised by 28% (the median by which the solid metals' calculated surface energies exceed their liquids' measured surface tensions), and were 0.76 J/m² too high on average, most of all on nitrides, SiC and diamond, and their differences were worse than predicting none (1.04 against 0.54 J/m²). The dipole is unchecked. Where two metals' barriers were calculated to differ by 0.65 eV or more, the measured difference was typically a third of that, so a ranking of metals is the calculation's, and may not hold in real contacts. The 25 electron barriers that were calculated at 0.6 eV or less, with 1.5 eV or more for holes, were 0.5 eV too low on average. About a fifth of the library was added after this comparison: most of its magnets, ordered alloys and semimetals, every crystal of over 24 atoms, and those with Pr, Nd or a noble gas. Eleven electron barriers with those metals, seven of them Cr's, were then 0.77 eV off, or 0.43 without Cr on BN, which was 2.2 eV too low. Three more were stopped unfinished.", "properties": {"electron barrier": {"bar": "missed, with an error in a change of substrate of 0.63 eV, against a bar of 0.40 and 1.31 for predicting no change", "least_change_taken_as_resolved": "0.65 eV"}, "hole barrier": {"bar": "missed, with an error in a change of substrate of 0.80 eV, against a bar of 0.40 and 1.71 for predicting no change", "least_change_taken_as_resolved": "0.8 eV"}}, "failed": {"a barrier's change between two metals on one substrate": "an error of 0.44 eV, against a bar of 0.40 and 0.38 for predicting no change", "work of separation": "an error in a change of 1.04 J/m², against a bar of 0.45 and 0.54 for predicting no change"}}, "known_limit": "Against measurements of liquid metals on crystals with a gap, this method's works of separation did worse than predicting no change. They are those of ideal, clean faces, and can be many times the measured ones, above all on diamond, SiC and nitrides.", "warnings": ["Nothing tests how far the two crystals would react in time, or whether this interface could be grown. Other faces, endings or oxygen contents can give very different values."], "caution": "Some of these results are doubtful; see the notes after them.", "substrate": {"formula": "CaMg2As2", "space_group": "P-3m1", "lattice_lengths_A": [4.335, 4.335, 7.099], "face": "(0001)", "cells_in_the_ending": 1, "outer_planes_before_relaxing": "Mg, As at 0.8 Å, Ca at 2.6 Å", "on_the_relaxed_bare_face": "each element's outermost atom lies at a depth of 0.0 Å for Mg, 0.6 Å for As and 2.5 Å for Ca", "hse06_gap_eV": 1.84, "r2scan_rvv10_gap_without_spin_orbit_coupling_eV": 1.64, "spin_orbit_coupling_included": true, "bare_ionisation_energy_eV": 3.96, "bare_electron_affinity_eV": 2.11}, "film": {"formula": "Co2MnSi", "space_group": "Fm-3m", "lattice_lengths_A": [5.573, 5.573, 5.573], "face": "(111)", "cells_in_the_ending": 1, "outer_planes_before_relaxing": "Co, Mn at 0.8 Å, Co at 1.6 Å, Si at 2.4 Å", "on_the_relaxed_bare_face": "each element's outermost atom lies at a depth of 0.0 Å for Co, 0.9 Å for Mn and 2.5 Å for Si", "note": "The lattice lengths are the unstrained crystal's, and the bare levels the strained film's.", "bare_work_function_eV": 3.56}, "fit": "4 cells of Co₂MnSi(111) on 3 of CaMg₂As₂(0001), with [1-10] along [1-100], in 48.8 Å² and 109 atoms; the film is strained by −4.7% and −4.7% in the plane and +5.2% along its normal", "values": {"electron_barrier_eV": 0.42, "hole_barrier_eV": 1.43, "work_of_separation_J_per_m2": 1.98, "shortest_distance_across_A": 2.34, "interface_dipole_eV": 1.03}, "standard_errors": {}, "definitions": {"electron_barrier_eV": "The substrate's conduction edge less the Fermi level.", "hole_barrier_eV": "The Fermi level less the substrate's valence edge.", "work_of_separation_J_per_m2": "The energy to part the interface into two relaxed slabs, with the film still strained.", "shortest_distance_across_A": "The shortest distance between an atom of the substrate and one of the film.", "interface_dipole_eV": "How far joining raises the film's levels against the substrate's, from where a common vacuum level puts them."}, "search": ["the learned potential PET-MAD, with D3's dispersion, relaxed 30 placings of 3 pairs of endings, and has a work of separation of 2.31 J/m² for this one", "CaMg₂As₂ ends, before relaxing and in one cell of its face, in Mg, As at 0.8 Å, Ca at 2.6 Å", "Co₂MnSi ends, before relaxing and in one cell of its face, in Co, Mn at 0.8 Å, Co at 1.6 Å, Si at 2.4 Å", "the potential has no spin, and was given Ni in place of Co", "in the search, ferromagnetic Co₂MnSi kept its bulk's structure throughout"], "other_endings": ["in the same DFT with Co₂MnSi ending in Mn, Co at 0.8 Å, Si at 1.6 Å, Co at 2.4 Å, which ranks 0.33 J/m² behind: electron barrier 0.60 eV, hole barrier 1.24 eV, dipole +1.22 eV and work of separation 1.31 J/m², with a bare work function of 3.93 eV for Co₂MnSi and Mn–Mg nearest across (its joined cell's furthest atom, of Mg, moved 0.84 Å; less sure, for an unsettled relaxation)", "1 more pair of endings gave no result in DFT"], "bonding": "shortest distance across 2.34 Å (Co–As, the film's atom first); contacts within 1.17 times their covalent radii and 0.7 Å of both atoms' shortest: Co–As 10.2 per nm² at 2.34–2.52 Å, Co–Mg 18.4 per nm² at 2.56–2.66 Å, Mn–As 6.1 per nm² at 2.73–2.74 Å, Mn–Mg 18.4 per nm² at 3.03–3.24 Å", "structure": {"cell_A": [[0.0, 7.509, 0.0], [-6.503, -3.755, 0.0], [0.0, 0.0, 48.0]], "symbols": "Mg As Ca As Mg Mg As Ca As Mg Mg As Ca As Mg Mg As Ca As Mg Mg As Ca As Mg Mg As Ca As Mg Mg As Ca As Mg Mg As Ca As Mg Mg As Ca As Mg Si Co Mn Co Si Co Mn Co Si Co Mn Co Si Co Mn Co Si Co Mn Co Si Co Mn Co Si Co Mn Co Si Co Mn Co Si Co Mn Co Si Co Mn Co Si Co Mn Co Si Co Mn Co Si Co Mn Co Si Co Mn Co Si Co Mn Co Si Co Mn Co", "substrate_atoms": 45, "positions_from_the_learned_potential_A": [[-2.17, 1.26, 7.12], [-4.34, 2.51, 7.74], [-4.33, 0.0, 9.58], [-2.17, 1.25, 11.32], [-4.34, 2.5, 12.14], [-2.17, 1.25, 14.05], [-4.34, 2.5, 14.86], [-4.34, -0.0, 16.64], [-2.17, 1.25, 18.42], [-4.34, 2.5, 19.24], [-2.17, 1.25, 21.14], [-4.36, 2.48, 21.99], [-4.24, -0.04, 23.68], [-2.17, 1.24, 25.55], [-3.36, 3.2, 26.85], [-4.34, -2.5, 7.12], [-0.0, 2.51, 7.74], [-6.5, -3.75, 9.58], [-4.34, 5.01, 11.32], [0.0, 2.5, 12.14], [-4.34, -2.5, 14.05], [0.0, 2.5, 14.86], [0.0, 0.0, 16.64], [-4.34, -2.5, 18.42], [0.0, 2.5, 19.24], [-4.34, -2.5, 21.14], [-0.01, 2.53, 21.99], [-0.02, 0.11, 23.68], [-4.34, 5.0, 25.18], [-6.39, -2.46, 26.85], [-0.0, 5.01, 7.12], [-2.17, -1.25, 7.74], [-2.16, 3.76, 9.58], [-6.5, 1.25, 11.32], [-2.17, 6.26, 12.14], [0.0, 5.01, 14.05], [-2.17, 6.26, 14.86], [-2.17, 3.75, 16.64], [0.0, 5.01, 18.42], [-2.17, 6.26, 19.24], [0.0, 5.01, 21.14], [-2.14, 6.25, 21.99], [-2.26, 3.68, 23.69], [-0.01, 5.0, 27.26], [-3.29, -0.75, 26.86], [-2.18, 5.0, 40.88], [-3.26, -0.63, 40.03], [-4.34, 5.0, 39.18], [-2.18, 5.0, 38.34], [-3.26, -0.63, 37.49], [-4.34, 5.0, 36.65], [-2.18, 5.0, 35.8], [-3.26, -0.63, 34.95], [-4.34, 5.0, 34.11], [-2.18, 5.0, 33.26], [-3.26, -0.63, 32.41], [-4.34, 5.0, 31.57], [-2.18, 5.0, 30.72], [-3.26, -0.63, 29.88], [-4.34, 5.0, 29.03], [-2.18, 5.0, 28.18], [-2.18, 1.24, 40.88], [-3.26, 3.12, 40.03], [-4.34, 1.24, 39.18], [-2.18, 1.24, 38.34], [-3.26, 3.12, 37.49], [-4.34, 1.24, 36.65], [-2.18, 1.24, 35.8], [-3.26, 3.12, 34.95], [-4.34, 1.24, 34.11], [-2.18, 1.24, 33.26], [-3.26, 3.12, 32.41], [-4.34, 1.24, 31.57], [-2.18, 1.24, 30.72], [-3.26, 3.12, 29.88], [-4.34, 1.24, 29.03], [-2.18, 1.24, 28.18], [-5.43, 3.12, 40.88], [-0.01, 1.24, 40.03], [-1.09, 6.88, 39.18], [-5.43, 3.12, 38.34], [-0.01, 1.24, 37.49], [-1.09, 6.88, 36.65], [-5.43, 3.12, 35.8], [-0.01, 1.24, 34.95], [-1.09, 6.88, 34.11], [-5.43, 3.12, 33.26], [-0.01, 1.24, 32.41], [-1.09, 6.88, 31.57], [-5.43, 3.12, 30.72], [-0.01, 1.24, 29.88], [-1.09, 6.88, 29.03], [-5.43, 3.12, 28.18], [-5.43, -0.63, 40.88], [-0.01, 5.0, 40.03], [-1.09, 3.12, 39.18], [-5.43, -0.63, 38.34], [-0.01, 5.0, 37.49], [-1.09, 3.12, 36.65], [-5.43, -0.63, 35.8], [-0.01, 5.0, 34.95], [-1.09, 3.12, 34.11], [-5.43, -0.63, 33.26], [-0.01, 5.0, 32.41], [-1.09, 3.12, 31.57], [-5.43, -0.63, 30.72], [-0.01, 5.0, 29.88], [-1.09, 3.12, 29.03], [-5.43, -0.63, 28.18]], "relaxed_positions_A": [[-2.17, 1.26, 7.12], [-4.34, 2.51, 7.74], [-4.33, 0.0, 9.58], [-2.17, 1.25, 11.32], [-4.34, 2.5, 12.14], [-2.17, 1.25, 14.05], [-4.34, 2.5, 14.86], [-4.34, 0.0, 16.64], [-2.17, 1.25, 18.42], [-4.34, 2.5, 19.24], [-2.17, 1.25, 21.14], [-4.36, 2.48, 21.96], [-4.18, -0.04, 23.71], [-2.17, 1.25, 25.63], [-3.43, 3.26, 26.95], [-4.34, -2.5, 7.12], [-0.0, 2.51, 7.74], [-6.5, -3.75, 9.58], [-4.34, 5.01, 11.32], [0.0, 2.5, 12.14], [-4.34, -2.5, 14.05], [0.0, 2.5, 14.86], [0.0, 0.0, 16.64], [-4.34, -2.5, 18.42], [0.0, 2.5, 19.24], [-4.34, -2.5, 21.14], [-0.01, 2.54, 21.96], [-0.04, 0.16, 23.71], [-4.34, 5.01, 25.14], [-6.3, -2.42, 26.95], [-0.0, 5.01, 7.12], [-2.17, -1.25, 7.74], [-2.16, 3.76, 9.58], [-6.5, 1.25, 11.32], [-2.17, 6.26, 12.14], [0.0, 5.01, 14.05], [-2.17, 6.26, 14.86], [-2.17, 3.75, 16.64], [0.0, 5.01, 18.42], [-2.17, 6.26, 19.24], [0.0, 5.01, 21.14], [-2.13, 6.25, 21.96], [-2.28, 3.64, 23.71], [-0.01, 5.0, 27.59], [-3.31, -0.84, 26.95], [-2.18, 5.01, 40.95], [-3.26, -0.63, 40.1], [-4.34, 5.01, 39.25], [-2.18, 5.01, 38.41], [-3.26, -0.63, 37.56], [-4.34, 5.01, 36.72], [-2.18, 5.01, 35.87], [-3.26, -0.63, 35.02], [-4.34, 5.01, 34.18], [-2.18, 5.01, 33.39], [-3.26, -0.62, 32.55], [-4.34, 5.01, 31.72], [-2.17, 5.01, 30.89], [-3.27, -0.62, 30.09], [-4.35, 5.01, 29.26], [-2.16, 4.98, 28.5], [-2.18, 1.25, 40.95], [-3.26, 3.13, 40.1], [-4.34, 1.25, 39.25], [-2.18, 1.25, 38.41], [-3.26, 3.13, 37.56], [-4.34, 1.25, 36.72], [-2.18, 1.25, 35.87], [-3.26, 3.13, 35.02], [-4.34, 1.25, 34.18], [-2.18, 1.25, 33.39], [-3.26, 3.12, 32.55], [-4.34, 1.25, 31.69], [-2.18, 1.25, 30.82], [-3.26, 3.13, 30.09], [-4.29, 1.27, 29.17], [-2.17, 1.25, 28.14], [-5.43, 3.13, 40.95], [-0.01, 1.25, 40.1], [-1.09, 6.88, 39.25], [-5.43, 3.13, 38.41], [-0.01, 1.25, 37.56], [-1.09, 6.88, 36.72], [-5.43, 3.13, 35.87], [-0.01, 1.25, 35.02], [-1.09, 6.88, 34.18], [-5.43, 3.13, 33.39], [-0.02, 1.25, 32.54], [-1.1, 6.89, 31.7], [-5.43, 3.12, 30.89], [-0.01, 1.24, 30.09], [-1.14, 6.92, 29.18], [-5.46, 3.13, 28.5], [-5.43, -0.63, 40.95], [-0.01, 5.01, 40.1], [-1.09, 3.13, 39.25], [-5.43, -0.63, 38.41], [-0.01, 5.01, 37.56], [-1.09, 3.13, 36.72], [-5.43, -0.63, 35.87], [-0.01, 5.01, 35.02], [-1.09, 3.13, 34.18], [-5.43, -0.63, 33.39], [-0.01, 5.01, 32.55], [-1.1, 3.12, 31.7], [-5.43, -0.62, 30.9], [-0.01, 5.01, 30.11], [-1.11, 3.07, 29.18], [-5.42, -0.6, 28.51]], "largest_force_eV_per_A": 0.076}, "notes_on_the_results": {"warnings": ["The joined cell has rearranged, moving an atom of As in CaMg₂As₂ by 2.1 Å, and another search could end elsewhere.", "The crystals have begun to react or mix, and the values include that. These atoms have lost at least half of their shortest bonds to their own crystal, and are bonded to the other: 1 As of CaMg₂As₂ (from Mg to Co)."]}, "run_times": ["structure search with the learned potential PET-MAD and D3 (109 atoms): 246 s on 16 vCPUs (AMD EPYC).", "r²SCAN+rVV10 potentials and edges of a bulk crystal in our DFT code (5 atoms): 8 s on 16 vCPUs (AMD EPYC).", "HSE06 band edges of a bulk crystal in our DFT code (5 atoms): 8 s on 16 vCPUs (AMD EPYC).", "r²SCAN+rVV10 relaxation of a slab in our DFT code, 7 runs (45 to 109 atoms): 32 to 4,830 s each on 16 vCPUs (AMD EPYC, Intel Xeon).", "r²SCAN+rVV10 single point of a slab in our DFT code, 2 runs (109 atoms): 610 to 1,022 s each on 60 vCPUs (AMD EPYC, Intel Xeon).", "r²SCAN+rVV10 single point of a slab in our DFT code, 4 runs (45 to 64 atoms): 60 to 188 s each on 16 vCPUs (AMD EPYC).", "r²SCAN+rVV10 relaxation of a slab in our DFT code, 2 runs (109 atoms): 7,732 to 8,698 s each on 16 vCPUs (AMD EPYC)."]}